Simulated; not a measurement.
{"series": "Interstitials at the coherent twin boundary on (1 1 2) in bcc Nb", "what_changes": "the guest", "about": "These values are gathered from the members' own records, and the series may have further members that aren't given here. A pair of members is compared in the methods that have both. The methods disagree on it if two put it in opposite orders, each by more than any stated margin, and it's otherwise too close to tell if one is within that margin. Signs are counted likewise. A percentage is null where the mean size is within the margin. Agreement between methods doesn't show that they're right.", "quantities": [{"quantity": "the segregation energy on the lowest site found in the fault's own layers, in eV", "methods_and_checks": ["Each energy is against a site far from the fault, and is negative where the fault binds the guest. r²SCAN relaxed a member in the DFT code, with plane waves and PAW, and any other functional is a single point on that structure, scaled to its own volume but for HSE06 and TASK. These segregation energies haven't been checked against measurements."], "members": [{"member": "interstitial H", "r2SCAN": 0.032, "PBEsol": 0.011, "RPBE": 0.023}, {"member": "interstitial He", "note": "This cell is narrow for an interstitial's strain in a bcc metal, and no wider one was tried.", "r2SCAN": 0.077, "PBEsol": 0.059, "RPBE": 0.038}, {"member": "interstitial B", "note": "This cell is narrow for an interstitial's strain in a bcc metal, and no wider one was tried.", "r2SCAN": -0.466, "PBEsol": -0.496, "RPBE": -0.463}, {"member": "interstitial C", "note": "This cell is narrow for an interstitial's strain in a bcc metal, and no wider one was tried.", "r2SCAN": -0.352, "PBEsol": -0.389, "RPBE": -0.36}, {"member": "interstitial N", "note": "This cell is narrow for an interstitial's strain in a bcc metal, and no wider one was tried.", "r2SCAN": -0.278, "PBEsol": -0.313, "RPBE": -0.286}, {"member": "interstitial O", "note": "This cell is narrow for an interstitial's strain in a bcc metal, and no wider one was tried.", "r2SCAN": -0.217, "PBEsol": -0.247, "RPBE": -0.221}, {"member": "interstitial F", "note": "This cell is narrow for an interstitial's strain in a bcc metal, and no wider one was tried.", "r2SCAN": -0.176, "PBEsol": -0.212, "RPBE": -0.184}], "agreement": {"margin": 0.01, "all methods": {"on_each_member's_sign": {"agree": 7, "disagree": 0}, "on_each_pair's_order": {"agree": 21, "disagree": 0}}, "PBEsol against r2SCAN": {"on_each_member's_sign": {"agree": 7, "disagree": 0}, "on_each_pair's_order": {"agree": 21, "disagree": 0}, "mean_difference": -0.0296, "mean_absolute_difference_as_percent_of_the_mean_size": 13.0, "mean_absolute_difference_in_changes_between_members_as_percent_of_their_mean_size": 3.7}, "RPBE against r2SCAN": {"on_each_member's_sign": {"agree": 7, "disagree": 0}, "on_each_pair's_order": {"agree": 21, "disagree": 0}, "mean_difference": -0.0104, "mean_absolute_difference_as_percent_of_the_mean_size": 4.9, "mean_absolute_difference_in_changes_between_members_as_percent_of_their_mean_size": 5.4}}}]}